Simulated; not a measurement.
{"series": "Adsorption of the compounds MCp2 on fluorinated monoclinic HfO₂(001), with 7.6 bridging F per nm²", "what_changes": "the central atom M", "about": "These values are gathered from the members' own records, and the series may have further members that aren't given here. A pair of members is compared in the methods that have both. The methods disagree on it if two put it in opposite orders, each by more than any stated margin, and it's otherwise too close to tell if one is within that margin. Signs are counted likewise. A percentage is null where the mean size is within the margin. Agreement between methods doesn't show that they're right.", "quantities": [{"quantity": "adsorption energy, in eV", "methods_and_checks": ["Plane-wave PAW DFT, with one adsorbate in a periodic slab's cell. A learned potential proposed the poses, r²SCAN+rVV10 relaxed the best, and the other functionals took its lowest structure, which they relaxed again on metals and left as it was elsewhere, so another form may be lower in them. Each value is for the lowest structure found in which the adsorbate stays whole, counted from the clean slab and the free adsorbate, and is negative for binding. A member that reacted in every start, or in effect in its lowest structure, is missing. Reactions weren't searched for and no barrier was calculated, so a member with no remark on a lower product may be only metastable too. Members can also differ in their cell, as each one's coverage shows, and unlike surfaces in their slab's thickness and in how fully they're ended."], "members": [{"member": "MgCp2", "note": "0.9 per nm²; Mg bonded to the surface's O at 1.98 Å, with 3 Mg–C bonds much stretched; counted from a metastable form of the clean slab; its class is unchecked against measurements; its own record has a doubt", "r²SCAN+rVV10": -1.61, "rev-vdW-DF2": -1.28, "RPBE-D3": -1.25, "HSE06-D3": -1.72, "ωB97M-V": -1.72}, {"member": "CoCp2", "note": "0.9 per nm²; C bonded to the surface's Hf at 2.58 Å; counted from a metastable form of the clean slab; its class is unchecked against measurements", "r²SCAN+rVV10": -1.04, "rev-vdW-DF2": -0.86, "RPBE-D3": -0.84, "HSE06-D3": -1.03, "ωB97M-V": -0.97}, {"member": "RuCp2", "note": "0.9 per nm²; C bonded to the surface's Hf at 2.81 Å; counted from a metastable form of the clean slab; its class is unchecked against measurements", "r²SCAN+rVV10": -0.77, "rev-vdW-DF2": -0.57, "RPBE-D3": -0.58, "HSE06-D3": -0.84, "ωB97M-V": -0.81}], "agreement": {"margin": 0.05, "all methods": {"on_each_member's_sign": {"agree": 3, "disagree": 0}, "on_each_pair's_order": {"agree": 3, "disagree": 0}}, "rev-vdW-DF2 against r²SCAN+rVV10": {"on_each_member's_sign": {"agree": 3, "disagree": 0}, "on_each_pair's_order": {"agree": 3, "disagree": 0}, "mean_difference": 0.237, "mean_absolute_difference_as_percent_of_the_mean_size": 20.8, "mean_absolute_difference_in_changes_between_members_as_percent_of_their_mean_size": 17.9}, "RPBE-D3 against r²SCAN+rVV10": {"on_each_member's_sign": {"agree": 3, "disagree": 0}, "on_each_pair's_order": {"agree": 3, "disagree": 0}, "mean_difference": 0.25, "mean_absolute_difference_as_percent_of_the_mean_size": 21.9, "mean_absolute_difference_in_changes_between_members_as_percent_of_their_mean_size": 20.2}, "HSE06-D3 against r²SCAN+rVV10": {"on_each_member's_sign": {"agree": 3, "disagree": 0}, "on_each_pair's_order": {"agree": 3, "disagree": 0}, "mean_difference": -0.0567, "mean_absolute_difference_as_percent_of_the_mean_size": 5.6, "mean_absolute_difference_in_changes_between_members_as_percent_of_their_mean_size": 14.3}, "ωB97M-V against r²SCAN+rVV10": {"on_each_member's_sign": {"agree": 3, "disagree": 0}, "on_each_pair's_order": {"agree": 3, "disagree": 0}, "mean_difference": -0.0267, "mean_absolute_difference_as_percent_of_the_mean_size": 6.4, "mean_absolute_difference_in_changes_between_members_as_percent_of_their_mean_size": 21.4}}}]}